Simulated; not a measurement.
{"property": "binding of a point defect to a dislocation", "host": "Zr", "host_structure": "hcp", "dislocation": "prismatic ⟨a⟩ edge dislocation", "burgers_vector": "1/3⟨11-20⟩, 3.18 Å long", "line": "[0001]", "glide_plane": "{1-100}", "defect": "P in place of Zr", "series": ["Substitutes for Zr, and its vacancy, at the prismatic ⟨a⟩ edge dislocation in Zr, by defect", "P in place of Zr at the dislocations of Zr, by dislocation", "Substitutional P at the prismatic ⟨a⟩ edge dislocation in hcp elements, by host"], "definition": "The defect's energy in the perfect crystal less that at its best place found at the core, each over the same cell without it, so that a positive value means attraction. The defect is defined by the atoms added and removed, and may take any shape.", "cell": "A periodic cell of 648 atoms, 10.2 Å long along the line, has two straight dislocations of opposite sign. Each lies 25 Å from the nearest other, and the cell was strained to cancel its mean normal stresses across the line, which leaves shear stresses of up to 0.1 GPa. Like dislocations repeat every 43 Å on a glide plane, which makes a split or spread core narrower than a lone one. One dislocation takes the defect.", "method": "Plane-wave PAW DFT in our DFT code, at 0 K, with no vibrations or spin–orbit coupling. Every run has a cutoff of 330 eV (the middle of its fade, and below the program's default for many elements) and Gaussian smearing of 0.25 eV. PBEsol relaxed the structures, at its own lattice. The values in r²SCAN and RPBE are single points on those, scaled to each one's own volume. Each supercell's energy follows our DFT code's search for lower electronic states, magnetic ones included. The reference is a perfect supercell of 256 atoms with the same length along the line. Forces are under 0.02 eV/Å, with the atoms over 13 Å across the line from the defect held, on a 1×1×2 k-mesh that is shifted by a quarter step. Half-shifted meshes of 2×2×6 and 3×3×6 in the two cells, run from the same moments with no new search, change PBEsol's binding by +0.02 eV, which is added to each method's value. They also decide between places within 0.08 eV.", "search": "At the core the learned potential PET-MAD made 47 relaxations, from unlike sites and from random leaps. DFT relaxed 4 structures: the lowest of those and some sites picked for their strain or bonding. The perfect crystal was searched likewise, with 1 in DFT.", "known_errors": "This kind of calculation narrowly missed its check against measurements. r²SCAN gave 9 of 13 bindings within a factor of 1.5 (median error 18%), while H in Al, N in Fe, O in Ta and Ag in Al were 36 to 70% too weak. Differences between like cases had 13 of 16 signs right, but a median error of 53%, where 50% was allowed. That covers only the hosts Al, Fe, Ni, Cu, Ag, Ta and W. In a test with embedded-atom potentials, this cell bound a vacancy 27% more strongly in Mg and 57% more strongly in Zr than a cell over twice as wide. In 5 DFT repeats, a line at least half as long again changed the binding by 0.015 eV (3%) on average. In 11 random cases, a search twice as wide and from another seed changed none by over 0.03 eV (3%). On nine bindings in Al, Cu, Mo and W, eight of them in smaller cells, r²SCAN in VASP differed by 0.012 eV (2%) on average, and by at most 0.035 eV (9%). On 27 in Al, Nb and Ta it differed by 0.029 eV (4%) on average, and most for Fe, whose moments differed too: by 0.12 eV (14%) in Ta, and by 0.23 eV in Nb, where our DFT code found no binding. In 58 tests of r²SCAN, PBEsol and RPBE on small cells, these settings gave forces within 0.5% of those at 600 eV with the default cores.", "binding_energy_eV": {"PBEsol": 1.29, "r²SCAN": 1.64, "RPBE": 1.54}, "agreement": "All find attraction. They span 0.35 eV, or 23% of their mean size.", "by_place": {"about": "PBEsol's binding at each unlike place that it relaxed, on the relaxations' mesh, plus the finer meshes' change of the best place's binding. So the other rows can be 0.1 eV off.", "columns": ["x from the core's middle (Å)", "y", "the clean site's volume (% over the crystal's)", "nearest atoms", "binding (eV)"], "rows": [[1.0, -1.0, -4.2, "9 Zr at 2.61–3.05 Å", 1.29], [-2.0, -1.0, -4.0, "9 Zr at 2.61–3.03 Å", 1.27], [1.8, 2.6, 9.0, "9 Zr at 2.59–2.98 Å", 0.6], [19.2, 3.0, 0.0, "12 Zr at 2.94–3.13 Å", 0.07, "between the dislocations"]]}, "structures_in_PBEsol": {"about": "Of the main states. Atoms are given in Å from the guest, with z along the line, and at the core y normal to {1-100}. The crystal's nearest neighbours are 3.17 Å apart. A Löwdin charge depends on its basis, and suits only a comparison of the two places.", "clean_core": {"atoms_unlike_the_crystal's_by_common_neighbour_analysis_in_5.12_ang_of_line": {"other": 16}}, "at_the_core": {"ang_from_the_core's_middle": 1.4, "side": "the extra half-plane's (compressed)", "clean_site's_Voronoi_volume_percent_over_the_crystal's": -4.2, "nearest_atoms": "9 Zr at 2.61–3.05 Å", "ang_off_its_site": 0.51, "host_atoms_that_moved_over_0.3_bonds": 0, "Lowdin_charge_e": -0.26, "moment_added_to_the_cell_muB": 0.0, "atoms": ["P 0.00 0.00 0.00", "Zr 0.09 2.61 0.01", "Zr -2.60 -0.57 0.01", "Zr 2.61 -0.52 0.01", "Zr 0.00 -1.89 -2.02", "Zr 0.00 -1.90 2.02", "Zr 1.41 0.82 -2.52", "Zr -1.44 0.80 -2.52", "Zr 1.41 0.82 2.56", "Zr -1.44 0.80 2.56", "Zr 1.60 -3.48 0.01", "Zr -1.57 -3.51 0.01", "Zr -3.29 2.56 0.01", "Zr 3.44 2.58 0.01", "Zr -2.93 -2.10 -2.55", "Zr 2.92 -2.10 -2.56", "Zr -2.92 -2.10 2.57", "Zr 2.92 -2.09 2.58", "Zr -1.57 3.59 -2.56", "Zr -1.58 3.59 2.58"]}, "in_the_perfect_crystal": {"nearest_atoms": "12 Zr at 3.02–3.05 Å", "ang_off_its_site": 0.0, "host_atoms_that_moved_over_0.3_bonds": 0, "Lowdin_charge_e": -0.3, "moment_added_to_the_cell_muB": 0.0, "atoms": ["P 0.00 0.00 0.00", "Zr 1.49 -2.63 0.00", "Zr -1.53 2.61 0.00", "Zr 1.53 2.61 0.00", "Zr -3.02 0.02 0.00", "Zr 3.02 0.02 0.00", "Zr -1.49 -2.64 0.00", "Zr 0.00 1.75 2.50", "Zr 1.51 -0.87 -2.50", "Zr 1.51 -0.88 2.50", "Zr 0.00 1.75 -2.50", "Zr -1.52 -0.88 2.50", "Zr -1.52 -0.88 -2.50", "Zr 3.21 1.85 2.59", "Zr -3.21 1.85 -2.59", "Zr 0.00 -3.71 -2.59", "Zr -3.21 1.85 2.59", "Zr 3.21 1.85 -2.59", "Zr 0.00 -3.71 2.59"]}}, "run_times": ["PBEsol relaxation of the host alone in the dipole's cell, with a search for lower electronic states, in our DFT code (648 atoms): 279 s on one H100.", "a search of a defect's sites and shapes, with the learned potential PET-MAD, 2 runs (256 to 648 atoms): 52 to 141 s each on 16 vCPUs (Intel Xeon).", "PBEsol relaxation of the defect in the dipole's cell, with a search for lower electronic states, in our DFT code, 4 runs (648 atoms): 199 to 241 s each on one H100.", "PBEsol single point of the host alone in the dipole's cell, on a finer mesh, in our DFT code (648 atoms): 116 s on one H100.", "PBEsol single point of the defect in the dipole's cell, on a finer mesh, in our DFT code, 2 runs (648 atoms): 137 to 138 s each on one H100.", "r²SCAN single point of the defect in the dipole's cell, with a search for lower electronic states, in our DFT code (648 atoms): 427 s on one H100.", "r²SCAN single point of the host alone in the dipole's cell, with a search for lower electronic states, in our DFT code (648 atoms): 447 s on one H100.", "RPBE single point of the defect in the dipole's cell, with a search for lower electronic states, in our DFT code (648 atoms): 187 s on one H100.", "RPBE single point of the host alone in the dipole's cell, with a search for lower electronic states, in our DFT code (648 atoms): 210 s on one H100.", "PBEsol relaxation of the host alone in the perfect supercell, with a search for lower electronic states, in our DFT code (256 atoms): 39 s on one H100.", "PBEsol relaxation of the defect in the perfect supercell, with a search for lower electronic states, in our DFT code (256 atoms): 44 s on one H100.", "PBEsol single point of the host alone in the perfect supercell, on a finer mesh, in our DFT code (256 atoms): 26 s on one H100.", "PBEsol single point of the defect in the perfect supercell, on a finer mesh, in our DFT code (256 atoms): 28 s on one H100.", "r²SCAN single point of the defect in the perfect supercell, with a search for lower electronic states, in our DFT code (256 atoms): 66 s on one H100.", "r²SCAN single point of the host alone in the perfect supercell, with a search for lower electronic states, in our DFT code (256 atoms): 64 s on one H100.", "RPBE single point of the defect in the perfect supercell, with a search for lower electronic states, in our DFT code (256 atoms): 39 s on one H100.", "RPBE single point of the host alone in the perfect supercell, with a search for lower electronic states, in our DFT code (256 atoms): 40 s on one H100."]}